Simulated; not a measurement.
{"material": "F-43m GaSb(100) on I4/mcm SrS₂(001)", "family": "junctions of semiconductors and insulators", "design": {"substrate": "SrS2", "film": "GaSb", "fit": 1}, "method": "One abrupt interface between two stoichiometric slabs in vacuum, at 0 K, with the film strained to the substrate. Each crystal was relaxed beforehand in r²SCAN+rVV10 in VASP. The learned potential PET-MAD ranked its faces and endings, and with D3 chose the arrangement, and but for a ferromagnet set the film's thinning and inner displacements and each slab's far face, which DFT holds as they are. r²SCAN+rVV10 in our DFT code (PAW, 480 eV, dipole correction) relaxed up to 6 Å on each side of the interface, and the same atoms of each slab alone, for up to three pairs of endings. The values are those of the pair with the highest work of separation less what its two cuts cost in the potential. Band edges are those of the unstrained bulk crystals in HSE06, plus any spin–orbit shift from r²SCAN in VASP, lined up by the atoms' potentials in each slab's middle, and followed to the interface along any field there.", "check_against_measurements": {"summary": "The valence offsets were compared with published measurements on 103 pairs, whatever face was measured, and the conduction offsets on 40, many of them derived from measured gaps. They were 0.91 and 0.93 eV off (root mean square). Half of the valence offsets were within 0.38 eV, but 19 missed by over 1 eV, and the worst by 3.9 eV. Sorted afterwards, those with a face that is said to be made neutral by a partly filled plane, or with a warning of a field, did no better than predicting no change, and those with a gap of over 6 eV were about 1.2 eV off. The work and the dipole are unchecked. About a fifth of the library was added after this comparison: most of its magnets, ordered alloys and semimetals, every crystal of over 24 atoms, and those with Pr, Nd or a noble gas.", "properties": {"valence offset": {"bar": "missed, with a mean error in a change of 0.92 eV, against a bar of 0.35 and 1.76 for predicting no change", "least_change_taken_as_resolved": "0.95 eV"}, "conduction offset": {"bar": "missed, with a mean error in a change of 0.70 eV, against a bar of 0.35 and 1.42 for predicting no change", "least_change_taken_as_resolved": "0.95 eV"}}}, "known_limit": "An outer plane is only partly filled on SrS₂(001) (which keeps S₂ of a plane of S₄). Such a face's bare levels may be far from a real surface's, and so may the line-up where the crystals hardly bond. The comparison with measurements didn't count these among its partly filled polar planes. Where a line on other endings gives only their values, their warnings weren't printed. Such an ending may have a field, charge in its bands, next to no gap or rearranged atoms, as about half of those in a test of junctions did. Our DFT code often warns that a k-mesh, which is shifted off Γ, lacks the crystal's symmetry. For 107 bulk crystals with that warning, the HSE06 gaps were within 0.1 eV of VASP's. Its effect on the slabs is untested.", "warnings": ["Nothing tests whether the two crystals would react, or whether this interface could be grown. Other faces, endings or oxygen contents can give very different values."], "caution": "Some of these results are doubtful; see the notes after them.", "substrate": {"formula": "SrS2", "space_group": "I4/mcm", "lattice_lengths_A": [6.103, 6.103, 7.635], "face": "(001)", "cells_in_the_ending": 1, "outer_planes_before_relaxing": "S₂, Sr₂ at 1.9 Å", "hse06_gap_eV": 2.38, "spin_orbit_coupling_included": true, "bare_ionisation_energy_eV": 6.42, "bare_electron_affinity_eV": 4.05}, "film": {"formula": "GaSb", "space_group": "F-43m", "lattice_lengths_A": [6.11, 6.11, 6.11], "face": "(100)", "cells_in_the_ending": 2, "outer_planes_before_relaxing": "Sb, Ga₂ at 1.5 Å", "hse06_gap_eV": 0.61, "spin_orbit_coupling_included": true, "bare_ionisation_energy_eV": 4.94, "bare_electron_affinity_eV": 4.32}, "fit": "2 cells of GaSb(100) on 1 of SrS₂(001), with [001] along [010], in 37.2 Å² and 62 atoms; the film is strained by −0.1% and −0.1% in the plane and +0.3% along its normal", "values": {"valence_offset_eV": 0.62, "conduction_offset_eV": -1.14, "work_of_separation_J_per_m2": 1.72, "shortest_distance_across_A": 2.33, "interface_dipole_eV": -0.86, "alignment": "straddling (type I), with the lower conduction edge in GaSb and the higher valence edge in GaSb"}, "standard_errors": {"work_of_separation_J_per_m2": 0.19, "valence_offset_eV": 0.25, "conduction_offset_eV": 0.25, "interface_dipole_eV": 0.55, "shortest_distance_across_A": 0.08}, "definitions": {"valence_offset_eV": "The film's valence edge less the substrate's.", "conduction_offset_eV": "The film's conduction edge less the substrate's.", "work_of_separation_J_per_m2": "The energy to part the interface into two relaxed slabs, with the film still strained.", "shortest_distance_across_A": "The shortest distance between an atom of the substrate and one of the film.", "interface_dipole_eV": "How far joining raises the film's levels against the substrate's, from where a common vacuum level puts them.", "standard_errors": "Rough allowances for tied endings, a field in a slab or charge in r²SCAN's bands. They aren't statistical, and leave out the method's own error."}, "search": ["the learned potential PET-MAD, with D3's dispersion, relaxed 32 placings of 2 pairs of endings, and has a work of separation of 1.50 J/m² for this one", "SrS₂ ends, before relaxing and in one cell of its face, in S₂, Sr₂ at 1.9 Å", "GaSb(100) is made neutral by a partly filled outer plane, and ends, before relaxing and in 2 cells of its face, in Sb, Ga₂ at 1.5 Å"], "other_endings": ["in the same DFT with GaSb ending in Ga, Sb₂ at 1.5 Å, which ranks 0.10 J/m² behind: valence offset +0.12 eV, conduction offset −1.64 eV, dipole −1.97 eV and work of separation 1.33 J/m²", "another pair of endings ties with the first, in this ranking or in the potential's alone, so its values could have come first"], "bonding": "shortest distance across 2.33 Å (Ga–S, the film's atom first); contacts within 1.17 times their covalent radii and 0.7 Å of both atoms' shortest: Ga–S 5.4 per nm² at 2.33 Å, Sb–Sr 10.7 per nm² at 3.53 Å", "structure": {"cell_A": [[6.103, 0.0, 0.0], [0.0, 6.103, 0.0], [0.0, 0.0, 57.6]], "symbols": "S S Sr Sr S S S S Sr Sr S S S S Sr Sr S S S S Sr Sr S S S S Sr Sr S S Sb Ga Ga Sb Sb Ga Ga Sb Sb Ga Ga Sb Sb Ga Ga Sb Sb Ga Ga Sb Sb Ga Ga Sb Sb Ga Ga Sb Sb Ga Ga Sb", "substrate_atoms": 30, "positions_from_the_learned_potential_A": [[2.32, 0.74, 6.88], [3.79, 5.36, 6.88], [0.0, 6.1, 8.5], [3.06, 3.05, 8.5], [5.36, 3.8, 10.36], [0.74, 2.31, 10.35], [2.3, 5.36, 10.46], [3.8, 0.74, 10.46], [3.05, 3.05, 12.32], [0.0, 0.0, 12.32], [2.31, 0.74, 14.23], [3.79, 5.36, 14.23], [5.36, 2.31, 14.23], [0.74, 3.79, 14.23], [0.0, 0.0, 16.14], [3.05, 3.05, 16.14], [5.36, 3.79, 18.05], [0.74, 2.31, 18.05], [2.31, 5.36, 18.05], [3.79, 0.74, 18.05], [3.05, 3.05, 19.96], [0.0, 0.0, 19.96], [2.31, 0.74, 21.89], [3.8, 5.35, 21.9], [5.36, 2.3, 21.85], [0.74, 3.79, 21.85], [0.0, 6.1, 23.8], [3.05, 3.05, 23.8], [2.31, 5.35, 25.55], [3.8, 0.75, 25.54], [3.01, 6.06, 50.72], [1.95, 1.13, 48.73], [4.19, 4.99, 48.73], [3.07, 3.06, 47.31], [0.01, 0.01, 47.31], [1.52, 4.56, 45.76], [4.6, 1.54, 45.75], [3.06, 6.1, 44.22], [0.01, 3.05, 44.22], [1.53, 1.52, 42.69], [4.58, 4.58, 42.69], [3.06, 3.05, 41.16], [0.01, 6.1, 41.16], [1.53, 4.58, 39.62], [4.58, 1.52, 39.62], [3.06, 6.1, 38.09], [0.01, 3.05, 38.09], [1.53, 1.52, 36.56], [4.58, 4.58, 36.56], [3.06, 3.05, 35.03], [0.01, 6.1, 35.03], [1.53, 4.58, 33.5], [4.58, 1.52, 33.5], [3.06, 6.1, 31.97], [0.01, 3.05, 31.97], [1.54, 1.51, 30.43], [4.57, 4.58, 30.43], [3.05, 3.05, 28.9], [0.0, 0.0, 28.91], [1.32, 4.37, 27.41], [4.79, 1.74, 27.4], [0.0, 3.05, 25.59]], "relaxed_positions_A": [[2.32, 0.74, 6.88], [3.79, 5.36, 6.88], [0.0, 6.1, 8.5], [3.06, 3.05, 8.5], [5.36, 3.8, 10.36], [0.74, 2.31, 10.35], [2.3, 5.36, 10.46], [3.8, 0.74, 10.46], [3.05, 3.05, 12.32], [0.0, 0.0, 12.32], [2.31, 0.74, 14.23], [3.79, 5.36, 14.23], [5.36, 2.31, 14.23], [0.74, 3.79, 14.23], [0.0, 0.0, 16.14], [3.05, 3.05, 16.14], [5.36, 3.79, 18.05], [0.74, 2.31, 18.05], [2.31, 5.36, 18.05], [3.79, 0.74, 18.05], [3.05, 3.05, 19.96], [0.0, 0.0, 19.96], [2.3, 0.75, 21.89], [3.8, 5.35, 21.89], [5.36, 2.3, 21.84], [0.75, 3.8, 21.84], [0.0, 6.1, 23.8], [3.05, 3.05, 23.8], [2.31, 5.35, 25.53], [3.8, 0.75, 25.53], [3.01, 6.06, 50.71], [1.94, 1.13, 48.72], [4.19, 4.99, 48.72], [3.06, 3.06, 47.3], [0.01, 0.01, 47.3], [1.51, 4.56, 45.75], [4.59, 1.54, 45.74], [3.06, 6.1, 44.21], [0.0, 3.05, 44.21], [1.53, 1.52, 42.68], [4.58, 4.58, 42.68], [3.06, 3.05, 41.15], [0.0, 6.1, 41.15], [1.53, 4.58, 39.61], [4.58, 1.52, 39.61], [3.06, 6.1, 38.08], [0.0, 3.05, 38.08], [1.53, 1.52, 36.55], [4.58, 4.58, 36.55], [3.06, 3.05, 35.02], [0.0, 6.1, 35.02], [1.53, 4.58, 33.49], [4.58, 1.52, 33.49], [3.06, 6.1, 31.96], [0.0, 3.05, 31.96], [1.54, 1.51, 30.43], [4.57, 4.59, 30.43], [3.05, 3.05, 28.9], [0.0, -0.0, 28.9], [1.33, 4.38, 27.41], [4.78, 1.72, 27.41], [0.0, 3.05, 25.57]], "largest_force_eV_per_A": 0.028}, "notes_on_the_results": {"warnings": ["Alone, the slab of GaSb has states deep in its gap, as a face that isn't fully reconstructed does. Its bare levels, the dipole and the work may therefore be far from a real surface's.", "The joined cell has next to no gap in r²SCAN, so the offsets depend on how the states there are filled."]}, "run_times": ["structure search with the learned potential PET-MAD and D3 (62 atoms): 120 s on 16 vCPUs (AMD EPYC).", "r²SCAN+rVV10 potentials and edges of a bulk crystal in our DFT code, 2 runs (2 to 6 atoms): 4 to 5 s each on 16 vCPUs (AMD EPYC).", "HSE06 band edges of a bulk crystal in our DFT code, 2 runs (2 to 6 atoms): 8 to 10 s each on 16 vCPUs (AMD EPYC).", "r²SCAN+rVV10 relaxation of a slab in our DFT code, 5 runs (30 to 62 atoms): 37 to 361 s each on 16 vCPUs (AMD EPYC, Intel Xeon).", "r²SCAN+rVV10 single point of a slab in our DFT code, 5 runs (30 to 62 atoms): 13 to 141 s each on 16 vCPUs (AMD EPYC)."]}